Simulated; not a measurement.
{"formula": "Sc8IrAu2", "space_group": "C2/m", "property": "orbital make-up of the electronic states", "method": {"name": "r²SCAN, with Löwdin's projections of the states", "program": "our DFT code", "known_error": "In our tests on 61 crystals, our DFT code and VASP agreed within 0.05 eV on a centre and 1 point on a share nine times in ten, but another choice of orbitals often changes a share by 10 to 60% of itself, and typically moves a centre by 0.1 eV, or by 0.3 for an early metal's d and 0.7 for a metal's p."}, "notes": ["Our DFT code projects the states on free atoms' orbitals, made orthogonal by Löwdin's method, and our own script averages over energy, so counts and shares are approximate.", "A shell's centre is the mean energy of the middle 80% of its filled states, over all its element's atoms, and its marks are the means around their 10% and 90% points. Its count includes its share of the bonds, so a formally empty shell has one too.", "Energies are from the Fermi level, and states are counted down to −12 eV, or −17 for Sc 3d. A shell may have gaps between its marks, so its centre is a mean and needn't be a level. Weight in a distant band can pull a mark far out, and the centre too.", "Densities of states are of both spins, and are converged to about 5%, except beside narrow peaks and in dips. Those at the Fermi level are averaged over about 0.1 eV, so beside a steep edge they take in its tail.", "The rest of the states lies in shells that aren't named, such as most elements' outer s, or in no orbital, as between the atoms. Most metals' empty p shells aren't projected on, so their neighbours' counts and shares take in part of that weight.", "The d shell of Sc is wide enough to take in part of the neighbours' states, so its weight in the filled states and at the Fermi level can be too high.", "These states are calculated without spin–orbit coupling, which would split Au 5d and Ir 5d.", "The remaining notes are on the crystal's structure and ground state.", "r²SCAN can give a metal moments that are too large, or that the real one lacks, and can choose the wrong order."], "caution": "The crystal's structure or ground state is in some doubt; see the notes after the results.", "values": {"filled_shells": {"Sc 3d": {"electrons_per_atom": 1.9, "centre_eV": -1.6, "lower_mark_eV": -4.6, "upper_mark_eV": -0.4}, "Ir 5d": {"electrons_per_atom": 8.1, "centre_eV": -3.21, "lower_mark_eV": -3.5, "upper_mark_eV": -2.6}, "Au 5d": {"electrons_per_atom": 9.5, "centre_eV": -5.39, "lower_mark_eV": -5.6, "upper_mark_eV": -5.1}}, "states_at_the_fermi_level_per_eV_per_atom": 0.36, "mean_states_per_eV_per_atom_in_ranges_from_the_fermi_level": {"−1.5 to 0 eV": 0.76, "−0.3 to 0 eV": 0.43, "0 to 0.3 eV": 0.51, "0 to 1.5 eV": 1.38}, "shares_at_the_fermi_level_percent": {"Sc 3d": 79, "Ir 5d": 2, "Au 5d": 2, "the rest": 16}, "states_at_the_fermi_level_per_eV_per_atom_of_its_element": {"Sc 3d": 0.39, "Ir 5d": 0.091, "Au 5d": 0.042}}, "structure": {"cell": {"a": 16.013, "b": 4.795, "c": 6.412, "beta": 109.12}, "sites": [["Sc", "4i", 0.0938, 0, 0.4399], ["Sc", "4i", 0.162, 0, 0.9601], ["Sc", "4i", 0.3035, 0, 0.7067], ["Sc", "4i", 0.4744, 0, 0.2131], ["Ir", "2a", 0, 0, 0], ["Au", "4i", 0.3172, 0, 0.2985]], "relaxed_in": "r²SCAN", "starting_structure": "a guess, made by putting other elements into a known structure and scaling its cell"}, "ground_state": {"method": "r²SCAN", "program": "our DFT code", "energy_above_hull_meV_per_atom": 10, "magnetic_order": "ferromagnetic", "kind_of_order_is_decided_in_this_method": false}, "notes_on_the_results": {"notes": ["Within 1.5 eV of the Fermi level the density of states, per eV and atom and averaged over about 0.1 eV, is highest (2.12) at +0.85 eV. Within 1.5 eV of the Fermi level it is lowest (0.33) at the lower end of that range.", "The remaining notes are on the crystal's structure and ground state.", "The magnetic order is undecided, since the lowest states are too close to rank with confidence."]}, "run_times": {"this_property": ["Our DFT code, r²SCAN single point with density of states (11 atoms, 384 k-points, 2,475-point k-mesh for the density of states, spin-polarised): 2.8 min on 16 vCPUs (AMD EPYC)."]}}